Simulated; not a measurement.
{"reaction": "Pt(MeCp)(CH3)3 + OH → Pt(MeCp)(CH2)(CH3)2 + H2O", "what": "Abstraction in the gas: OH takes H from C.", "abbreviations": {"MeCp": "methylcyclopentadienyl, C6H7"}, "about": "One reaction of two uncharged molecules in the gas. The first is a precursor for atomic layer or chemical vapour deposition, a fragment of one or the product of its earlier exchanges, and the other a co-reactant, etchant, by-product or radical that it may meet. Such reactions run where doses overlap, and are only analogues of those on a surface. The reaction was listed by rule, so the same pair may react faster in another way, and its molecules may never have been made. Each is taken as a monomer, though some, such as BH3 and many of Al's, dimerise. Formulas show which atoms are joined, and no multiple bonds.", "method": {"program": "PySCF 2.15.1, in Gaussian basis sets with density fitting. Elements beyond Kr have scalar-relativistic core potentials, and lighter ones no relativity.", "search": "The learned potential OrbMol-v2 searched each molecule's shapes, conformers and spins. It sought the path from random guesses with the bonds half made, and by drawing the free molecules together, and followed each saddle down on both sides. Isomers of one complex are taken to interconvert freely.", "structures": "The lowest few forms of each molecule and the lowest path's saddles were relaxed in ωB97X-D3(BJ), in def2-TZVP with def2-SVP on C and H. So were that path's intermediates, and the reactants' complex and the deepest one where the potential binds them by over 34 kJ/mol, in one whole spin. That functional also gave the harmonic vibrations (by finite differences), the dipoles, the Mayer bond orders and the Hirshfeld charges, whose free atoms are spherical, spin-restricted Hartree–Fock ones.", "energies": "Single points on those structures in def2-TZVPD, with no counterpoise correction. ωB97M-V is the main method, and each molecule has the spin that is lowest in it. Open shells are unrestricted, and so is a singlet saddle, pair's complex or molecule with a partly filled d shell, where ωB97X-D3(BJ) finds that lower. Those states were tested for stability only in that functional, from which the others start. The d⁰ molecules of Cr, Ru and Os were tested too, unless a doubt says otherwise, but are taken as open shells only where all four functionals prefer that by 8 kJ/mol or more, since exact exchange favours it. Other singlet molecules are restricted and untested. r²SCAN has no exact exchange, and usually puts barriers too low. Spin–orbit coupling is left out, but for the levels of free O, OH and halogen atoms, which are from separate first-order PBE0 runs in our DFT code.", "thermal_terms": "Ideal gases at 1 bar, of rigid rotors with unscaled harmonic vibrations, each in one conformer. The entropy of modes under about 100 cm⁻¹ is damped by Grimme's formula. All the methods share these terms.", "rates": "Transition-state theory from the free reactants over each saddle, with Eckart's tunnelling. That is in series with their meeting, as hard spheres 5 Å across, and with the products' parting, by detailed balance with such a meeting (or for a single product, with its falling apart at kT/h). They're forward rates, in the limit of high pressure, with any complex in a steady state. An error of 10 kJ/mol changes one eightfold at 300 °C. The shared entropies' error can be tenfold too, and isn't in the spread."}, "known_errors": ["Against measurements on small molecules, ωB97M-V missed three of our five marks. Its reaction enthalpies are off by 7 kJ/mol on average (8%) in 27 cases with no transition metal, which passed, and by 20 (24%) in 14 with one, which missed. Its 16 rates of abstraction are off threefold on average, which passed. Its 12 other rates are off twentyfold, and their changes between like cases by 106%, which missed. The worst are its only two of transition metals: Ti(NMe2)4 with NH3 is ten million times too slow, for no known reason, and Fe(CO)4 with H2, which changes spin, 20,000 times too fast. Its 20 activation energies are off by 7 kJ/mol (42%), which missed. In that order CCSD(T), which lacks that Ti case, is off by 6%, 16%, elevenfold, eightfold and 21%. Four more cases have no calculated rate. Nearly all the rates are of silanes and germanes, and none is of Mo, W, Ru, Rh or Ir, nor of an exchange between centres, a silylation, an addition to an oxo or a transfer of O.", "In 47 random cases with a rate, most of them small, a separate search from other random starts gave one over ten times higher in 1 (2%), by 300,000 times, and over ten times lower in 2.", "DFT refines only the potential's lowest saddle for a stage, unless that fails. "], "molecules": {"Pt(MeCp)(CH3)3": {"spin": "singlet", "reacting_bonds": ["C–H 1.10 Å, order 0.96"], "charges_e": ["Pt +0.49", "C -0.22"], "dipole_D": 1.75, "symmetry_number": 1}, "OH": {"spin": "doublet", "dipole_D": 1.75, "symmetry_number": 1}, "Pt(MeCp)(CH2)(CH3)2": {"spin": "doublet", "charges_e": ["Pt +0.49"], "dipole_D": 1.93, "symmetry_number": 1}, "H2O": {"spin": "singlet", "reacting_bonds": ["O–H 0.96 Å, order 1.00"], "dipole_D": 2.05, "symmetry_number": 2}}, "reaction_enthalpy_at_298_K_kJ_mol": {"ωB97M-V": -72.3, "PW6B95-D3(BJ)": -73.1, "PBE0-D3(BJ)": -76.0, "r²SCAN-D4": -83.6, "range": "11.3 kJ/mol, 15% of their mean size", "signs": "agree"}, "of_which_zero_point_kJ_mol": -3.2, "reaction_entropy_at_298_K_J_mol_K": 10.1, "ωB97M-V_reaction_free_energy_at_1_bar_kJ_mol": {"100 °C": -76.3, "200 °C": -77.7, "300 °C": -79.3, "400 °C": -80.9}, "paths": [{"whole_spin": "doublet", "tries": 88, "path": "The lowest found. A lower one may exist.", "stages": [{"no_barrier": "On the potential the free reactants can fall together into the products' complex with no barrier. ωB97X-D3(BJ) single points at 20 places on that approach, from +9 to -90 kJ/mol over those molecules in their lowest spins, show none over 4 kJ/mol, though one between two of them wouldn't show, and that functional and basis tend to bind more than ωB97M-V does."}], "lowest_complexes_found": [{"what": "the reactants' complex", "enthalpy_over_the_free_reactants_at_298_K_kJ_mol": {"ωB97M-V": -17.4, "PW6B95-D3(BJ)": -20.6, "PBE0-D3(BJ)": -18.7, "r²SCAN-D4": -25.5, "range": "8.1 kJ/mol, 39% of their mean size", "signs": "agree"}, "entropy_at_298_K_J_mol_K": -126.6, "parting": ["C–H 1.10 Å, order 0.95"], "forming": ["O–H 2.77 Å, order 0.00"], "charge_on_the_first_reactants_atoms_e": 0.03, "spin_on_them": 0.04}]}], "rates": {"no_saddle": "The methods enter only by the reaction's free energy, so their agreement says nothing of the rate's error.", "°C": [100, 200, 300, 400], "log10_rate_constant_cm3_per_molecule_and_s": {"hard spheres": [-9.3, -9.2, -9.2, -9.1]}, "ωB97M-V_log10_chance_per_collision": [0.0, 0.0, 0.0, 0.0], "ωB97M-V_limited_at_300_°C_by": "the reactants' meeting, so this is only a ceiling, and the need to line up can make the real rate far lower"}, "run_times": ["search over shapes, conformers and spins, with the learned potential OrbMol-v2, 2 runs (25 to 26 atoms): 144 to 195 s each on 16 vCPUs (AMD EPYC).", "ωB97X-D3(BJ) relaxations and vibrations, and single points in four functionals, in PySCF, 2 runs (25 to 26 atoms): 2,424 to 4,001 s each on 8 vCPUs (AMD EPYC, Intel Xeon).", "search over shapes, conformers and spins, with the learned potential OrbMol-v2, 2 runs (2 to 3 atoms): 9 to 13 s each on 4 vCPUs (Intel Xeon).", "ωB97X-D3(BJ) relaxations and vibrations, and single points in four functionals, in PySCF, 2 runs (2 to 3 atoms): 7 to 18 s each on 4 vCPUs (AMD EPYC).", "search for a reaction's path, with the learned potential OrbMol-v2 (28 atoms): 738 s on 16 vCPUs (Intel Xeon).", "ωB97X-D3(BJ) single points along a path, in PySCF (28 atoms): 1,894 s on 8 vCPUs (AMD EPYC).", "ωB97X-D3(BJ) relaxation of a complex, its vibrations, and single points in four functionals, in PySCF (28 atoms): 6,836 s on 8 vCPUs (AMD EPYC)."]}